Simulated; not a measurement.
{"formula": "Rb2CrTe3O12", "space_group": "R-3m", "property": "Bader charges", "method": {"name": "r²SCAN, with Bader's analysis of the density", "program": "our DFT code", "known_error": "In our tests on over 100 crystals, our DFT code's and VASP's mean charges of an element differed by 0.01 e in the median, and by about 0.3 e at most, in perchlorates, where our DFT code's match a calculation with all the electrons."}, "notes": ["Sites are numbered by element in the order of the structure's list, and are given only where an element's atoms differ by 0.05 e or more.", "A Bader charge is not an oxidation state: in a salt it's usually smaller, and in an alloy it also counts how the atoms share the space.", "Our own script averages the atoms' charges, and gives any maximum of the density on a bond between two like atoms of a non-metal or metalloid to those atoms.", "The values leave out spin–orbit coupling.", "The remaining notes are on the crystal's structure and ground state.", "r²SCAN can choose the wrong magnetic order, or give one to a crystal that really has none."], "caution": "The crystal's structure or ground state is in some doubt; see the notes after the results.", "structure": {"cell": {"a": 7.169, "c": 17.097}, "sites": [["Rb", "6c", 0, 0, 0.3691], ["Cr", "3a", 0, 0, 0], ["Te", "9d", 0.5, 0, 0.5], ["O", "18h", 0.1279, 0.8721, 0.9394], ["O", "18h", 0.1314, 0.8686, 0.1941]], "relaxed_in": "r²SCAN", "starting_structure": "a guess, made by putting other elements into another crystal's structure, and relaxing or resizing it with learned potentials"}, "values": {"mean_charges_e": {"Rb": 0.91, "Cr": 2.15, "Te": 3.48, "O": -1.2}, "charges_of_unlike_sites_e": {"O1": -1.16, "O2": -1.25}, "mean_basin_volumes_Å3": {"Rb": 26.9, "Cr": 6.7, "Te": 8.4, "O": 14.0}}, "ground_state": {"method": "r²SCAN", "program": "our DFT code", "energy_above_hull_meV_per_atom": 0, "magnetic_order": "antiferromagnetic"}, "notes_on_the_results": {"notes": ["The remaining notes are on the crystal's structure and ground state.", "In its magnetic order, a distortion strains the crystal by up to 0.4% and shifts atoms by up to 0.03 Å, which is averaged out in the structure that is given.", "Without a U, the gap in r²SCAN of a compound with moments on an open d shell can be several times too narrow."]}, "run_times": {"this_property": ["Our DFT code, r²SCAN single point with Bader charges (36 atoms, 81 k-points, spin-polarised): 42 s on 16 vCPUs (Intel Xeon)."]}}